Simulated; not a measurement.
{"film": "amorphous Sn–Zn oxide (Sn:Zn = 1:2)", "defect": "an oxygen vacancy", "series": "Oxygen vacancies in amorphous Sn–Zn oxide (Sn:Zn = 1:2), from site to site", "method": "Plane-wave PAW DFT in our DFT code, at the one k-point (¼, ¼, ¼) and at the film's own fixed lattice. r²SCAN found the structures, with the middle of a smooth cutoff at 330 eV in the searches and then at 540 eV. HSE06, DD-PBE0 and HISS are single points at those structures, at 510 eV. DD-PBE0 has 1/ε∞ = 0.269 of exact exchange, by the film's calculated ε∞, and HISS is a double range-separated hybrid. An even number of electrons was relaxed without spin, and then tested for a lower magnetic state in r²SCAN, but in the hybrids only at saddles with a narrow gap. \"HSE06, relaxed\" is no single point, but has each structure converged again in HSE06. At each charge DFT relaxed starting structures about the site, and for a full shell that stayed there a learned potential proposed more. The lowest form at the site was taken, which needn't be the lowest in the cell. Where hops were searched, it then settled, step by step, into any lower minimum that it reaches with its electrons kept, either over less than 0.2 eV or, if that minimum is no hop away, by a way no higher than its lowest hop. Values are for the settled form unless they say otherwise. A vacancy lies at that O site of the perfect film which is left over when all O are matched to those by the least movement, so it can move while trapped electrons stay on some of the same metals. An ionised one often settles at another site, and its main level then includes that move. Annealing, which wasn't done, would let an ionised one find lower sites and the glass close up further about it, and so raise its levels. Where no other start held two electrons, some moved metals or an O by 1 to 3 Å to make room for them, and how fast such a form arises is unknown. A hop moves an O or H by over 1.5 Å to another site, or changes what an H is bonded to. It keeps any trapped electrons at every minimum and saddle on its way, and in r²SCAN has a barrier back of at least 0.15 eV. Its barrier is r²SCAN's highest saddle over the start, with no zero-point energy or correction for images. Where it has several, those within 0.1 eV of that one were tested too, and some lower ones, as where its prefactor is large. Its rate adds the waiting time over any of them that lengthens the wait by a quarter or more in some method. An untested one may still be the slowest. A rate is along that one way, and counts no time in any minimum but the start. A hop's end may fall further. A single hop may be undone, so these aren't the activation energies of diffusion. Climbing-image nudged elastic bands (NEBs) ran towards the likeliest neighbouring minima. A saddle was sought at each hump, and any that converged was relaxed down both sides, until saddles, or NEBs with no hump, joined the two ends, or a few rounds had run. The lowest hops found are given, with each sort of end in turn. Rates are from harmonic transition-state theory with quantum modes and no thermal expansion, times Skodje and Truhlar's tunnelling factor for a parabolic barrier. A prefactor is one saddle's rate divided by exp(−barrier/kT), so it includes the zero-point energy, which the barrier leaves out. Every method's rate has r²SCAN's prefactor, in which any other mode within 15 cm⁻¹ of zero counts as 15. The modes are the whole cell's, at the lower cutoff. Structures and charges are r²SCAN's. A metal counts as bonded to O and to H within 2.6 and 2.35 Å for Sn and 2.5 and 2.25 Å for Zn. A bond to O is broken or made if it passes that by 0.15 Å on both sides. Coordinates are in Å from the O, the vacant site, the H or the middle of two H.", "film's_making": "The film is modelled by 6 cubic and periodic cells of 154 atoms, with no surface and no hydrogen of their own. They're fully oxidised (Sn at +4, Zn at +2), so no cation dopes them, and they have no carriers. A learned potential cooled each from a melt, at 30 K/ps from 1,900 to 700 K, at no pressure. Its cations began mixed at random, and cells so small can't show whether they would separate. 1 more of this film's cells was dropped for beginning to crystallise. r²SCAN relaxed the cells to zero pressure, though a cube keeps a shear stress, mostly of 1 to 2 GPa, and aged them: it put a vacancy (neutral, and +2) or a proton at each O, or a hydride beside each metal atom, relaxed, undid that and relaxed again, and kept forms that were over 0.04 eV lower with no O–O or metal–metal bond. A wider search can still find lower ones. A sputtered or ALD film isn't made so, and its structure may differ.", "known_errors": "A random sample of defects was repeated, across some tens of amorphous oxides of In or Sn with various other cations. At the same structures, 55 r²SCAN barriers differed in VASP by 0.04 eV (root mean square; 5% of their mean). Against the RPA at the same structures, 227 barriers differed by 14% of their mean in r²SCAN, 8% in HSE06, 7% in DD-PBE0 and 18% in HISS (root mean squares). On average r²SCAN's were 7% lower, and HISS's 7% higher. The following tests are of the same methods in amorphous In–Ga–Zn oxides, and not in this film. At 34 sites r²SCAN's search was repeated with twice the effort and another seed. Of their 50 lowest barriers, 37 stayed within 0.05 eV. The rest moved by a median of 24%, and three several-fold, mostly as the defect began in another form. At the full cutoff and with opposite finite differences, 12 hops' r²SCAN prefactors moved by 0.08 of a decade (root mean square; 20%), but the harmonic approximation itself wasn't tested. Converged again in cells eight times as large, in r²SCAN at the lower cutoff, 61 barriers moved by 0.10 eV (root mean square; 12% of their mean), and most where the defect rearranges the film widely. Nine more had saddles whose filled level lay over r²SCAN's conduction edge or within 0.3 eV of it, and at least four of those ionised. Even with their electrons kept at the defect, the nine fell by 25% on average (17% in HSE06 at those structures), and two by over 75%. ", "lab_check": "Nothing that this method gives for defects in this film has been checked against measurements. Against six measured amorphous oxides with Sn or Mg, HSE06's gaps were on average 31% too narrow, and HISS's and DD-PBE0's 12 and 15% off (root mean squares). What follows is of the same method in oxides of In, Ga and Zn alone. We found no measured barrier or rate that is known to be this defect's, so these values are unchecked. Models of films' anneals and transistors' drift that were built on like calculations have missed their tests against measurements.", "cell": {"atoms": "Sn22 Zn44 O88", "side_Å": 12.42, "film's_density_g/cm³": 5.98}, "site": "cell 6, site 147 (SnZn3), an O that was chosen at random, apart from its cell's others", "charges": [{"charge": "+2", "start": {"vacant_O_site_in_the_perfect_film,_which_isn't_the_chosen_one": {"its_metals_(and_how_many_O_each_has)": "Zn at 1.95 Å (4 O), Zn at 1.97 Å (4 O), Sn at 2.04 Å (6 O), Zn at 2.24 Å (5 O)", "Bader_charge_e": -1.31, "electron's_potential_energy_over_the_mean_at_O_eV": 0.44}}, "search": "18 relaxations at neighbouring places, 40 NEBs and 41 saddles", "hops": [{"hop": "the vacancy moves", "saddles_on_the_way": 3, "at_the_highest": "a rearrangement on the way", "film's_change": {"furthest_move": "O by 2.17 Å", "move_over_0.5_Å": "4 O and 4 Zn", "bonds_broken": "1 Sn–O and 3 Zn–O", "bonds_made": "1 Sn–O and 6 Zn–O"}, "saddle": {"its_unstable_mode_moves_most": "O", "moving_O's_metals": "Zn at 1.93 Å (4 O), Zn at 2.02 Å (4 O), Zn at 2.15 Å (5 O)", "atoms_within_3.5_Å_of_the_moving_O_xyz": "O 0.00 0.00 0.00; Zn 1.54 1.16 0.06; Zn 0.12 -0.56 -1.94; Zn -0.53 -0.31 2.06; Zn -2.06 1.19 -1.08; Zn -1.10 -2.44 -0.05; O -2.09 -1.37 1.29; Sn 2.16 -1.86 0.68; O 2.79 -0.01 1.03; O -1.14 0.83 -2.69; O -0.69 -2.28 -1.98; O 1.47 2.50 -1.30; O 0.98 -1.79 2.47; O 0.78 -3.15 0.16; O 0.13 1.23 3.09; O 1.57 -0.06 -3.13", "imaginary_wavenumber_cm⁻¹": 137}, "end": {"metals_about_the_emptied_site": "SnZn3"}, "end_over_the_start_eV": {"r²SCAN": 0.11, "HSE06": 0.04, "DD-PBE0": 0.04, "HISS": 0.07, "HSE06, relaxed": 0.05}, "barrier_eV": {"r²SCAN": 0.51, "HSE06": 0.44, "DD-PBE0": 0.44, "HISS": 0.49, "HSE06, relaxed": 0.45}, "barrier's_range_across_methods": {"eV": 0.06, "percent_of_their_mean": 14}, "zero-point_change_eV": -0.02, "other_saddles_that_slow_it": [{"over_r²SCAN's_highest_eV": {"r²SCAN": -0.1, "HSE06": -0.09, "DD-PBE0": -0.09, "HISS": -0.13}, "imaginary_wavenumber_cm⁻¹": 85, "zero-point_change_eV": -0.01, "prefactor_THz": {"100 °C": 6.9, "250 °C": 7.1, "400 °C": 7.1}}], "rates": {"100 °C": {"prefactor_THz": 13.0, "log10_of_the_rate_per_second": {"r²SCAN": 6.3, "HSE06": 7.1, "DD-PBE0": 7.1, "HISS": 6.5, "HSE06, relaxed": 7.1}, "range_in_decades": 0.9}, "250 °C": {"prefactor_THz": 13.0, "log10_of_the_rate_per_second": {"r²SCAN": 8.2, "HSE06": 8.8, "DD-PBE0": 8.8, "HISS": 8.4, "HSE06, relaxed": 8.7}, "range_in_decades": 0.6}, "400 °C": {"prefactor_THz": 13.0, "log10_of_the_rate_per_second": {"r²SCAN": 9.2, "HSE06": 9.7, "DD-PBE0": 9.7, "HISS": 9.4, "HSE06, relaxed": 9.6}, "range_in_decades": 0.5}}, "notes": ["Its rates count the other saddle given too, while the barrier and the prefactor beside them are those of r²SCAN's highest alone. A height over it is from single points at both saddles, as the search left them, with spin tested only at a narrow gap. Relaxed HSE06 takes HSE06's."]}, {"hop": "the vacancy moves", "saddles_on_the_way": 2, "film's_change": {"furthest_move": "O by 1.94 Å", "move_over_0.5_Å": "1 O and 2 Zn", "bonds_broken": "3 Zn–O", "bonds_made": "3 Zn–O"}, "saddle": {"its_unstable_mode_moves_most": "O", "moving_O's_metals": "Zn at 1.82 Å (4 O), Sn at 1.94 Å (5 O), Zn at 2.12 Å (6 O)", "atoms_within_3.5_Å_of_the_moving_O_xyz": "O 0.00 0.00 0.00; Zn -0.14 1.64 -0.76; Sn 0.82 -1.76 -0.03; Zn -1.61 0.12 1.38; O -0.26 -1.77 1.81; O -2.03 1.80 0.08; Zn 1.51 1.78 1.81; O 2.03 -1.48 -1.73; O -0.60 1.67 2.56; O -0.51 -3.05 -0.61; O 0.60 3.08 0.67; O 2.32 1.27 -1.95; Zn -2.33 -2.26 -0.71; O 1.79 0.16 2.84; O -3.19 -1.02 0.52; Zn -1.31 -0.38 -3.13", "imaginary_wavenumber_cm⁻¹": 90}, "end": {"metals_about_the_emptied_site": "SnZn3"}, "end_over_the_start_eV": {"r²SCAN": 0.16, "HSE06": 0.15, "DD-PBE0": 0.16, "HISS": 0.24, "HSE06, relaxed": 0.14}, "barrier_eV": {"r²SCAN": 0.62, "HSE06": 0.67, "DD-PBE0": 0.68, "HISS": 0.75, "HSE06, relaxed": 0.67}, "barrier's_range_across_methods": {"eV": 0.13, "percent_of_their_mean": 19}, "zero-point_change_eV": -0.03, "rates": {"100 °C": {"prefactor_THz": 24.0, "log10_of_the_rate_per_second": {"r²SCAN": 5.0, "HSE06": 4.3, "DD-PBE0": 4.2, "HISS": 3.2, "HSE06, relaxed": 4.3}, "range_in_decades": 1.8}, "250 °C": {"prefactor_THz": 23.0, "log10_of_the_rate_per_second": {"r²SCAN": 7.4, "HSE06": 6.9, "DD-PBE0": 6.8, "HISS": 6.1, "HSE06, relaxed": 6.9}, "range_in_decades": 1.3}, "400 °C": {"prefactor_THz": 23.0, "log10_of_the_rate_per_second": {"r²SCAN": 8.7, "HSE06": 8.3, "DD-PBE0": 8.2, "HISS": 7.7, "HSE06, relaxed": 8.3}, "range_in_decades": 1.0}}}, {"hop": "the vacancy moves", "saddles_on_the_way": 2, "film's_change": {"furthest_move": "O by 2.34 Å", "move_over_0.5_Å": "1 O and 3 Zn", "bonds_broken": "2 Zn–O", "bonds_made": "6 Zn–O"}, "saddle": {"its_unstable_mode_moves_most": "O", "moving_O's_metals": "Sn at 1.92 Å (5 O), Zn at 1.93 Å (4 O)", "atoms_within_3.5_Å_of_the_moving_O_xyz": "O 0.00 0.00 0.00; Sn 1.53 0.58 1.02; Zn -1.91 -0.04 0.25; O -1.78 0.05 -1.80; Zn -0.67 1.54 -1.91; O 0.24 0.62 2.77; O 2.80 0.68 -0.69; Sn -0.60 -1.51 -2.54; Zn -0.22 -3.00 0.47; O 1.42 -1.71 -2.29; O -1.16 -2.78 -1.10; O 1.86 2.51 1.25; O -2.73 1.10 1.64; O 2.88 -0.66 1.77; O -3.03 -1.59 0.61", "imaginary_wavenumber_cm⁻¹": 149}, "end": {"metals_about_the_emptied_site": "SnZn3"}, "end_over_the_start_eV": {"r²SCAN": 0.25, "HSE06": 0.19, "DD-PBE0": 0.18, "HISS": 0.24, "HSE06, relaxed": 0.18}, "barrier_eV": {"r²SCAN": 0.78, "HSE06": 0.78, "DD-PBE0": 0.79, "HISS": 0.87, "HSE06, relaxed": 0.77}, "barrier's_range_across_methods": {"eV": 0.1, "percent_of_their_mean": 13}, "zero-point_change_eV": -0.03, "rates": {"100 °C": {"prefactor_THz": 150.0, "log10_of_the_rate_per_second": {"r²SCAN": 3.6, "HSE06": 3.7, "DD-PBE0": 3.6, "HISS": 2.5, "HSE06, relaxed": 3.8}, "range_in_decades": 1.4}, "250 °C": {"prefactor_THz": 140.0, "log10_of_the_rate_per_second": {"r²SCAN": 6.6, "HSE06": 6.7, "DD-PBE0": 6.6, "HISS": 5.8, "HSE06, relaxed": 6.8}, "range_in_decades": 1.0}, "400 °C": {"prefactor_THz": 140.0, "log10_of_the_rate_per_second": {"r²SCAN": 8.3, "HSE06": 8.3, "DD-PBE0": 8.3, "HISS": 7.6, "HSE06, relaxed": 8.4}, "range_in_decades": 0.8}}}]}, {"charge": "0", "start": {"vacant_O_site_in_the_perfect_film": {"its_metals_(and_how_many_O_each_has)": "Zn at 1.92 Å (4 O), Zn at 1.99 Å (4 O), Sn at 2.10 Å (6 O), Zn at 2.39 Å (5 O)", "Bader_charge_e": -1.29, "electron's_potential_energy_over_the_mean_at_O_eV": 0.07}, "trapped_electrons": {"of_the_highest_filled_level": "Zn with 3 O has 20% (and gains 0.53 e), Zn with 3 O has 17% (and gains 0.38 e), Sn with 5 O has 7% (and gains 0.29 e)", "closest_of_those_metals": "Zn–Zn at 2.57 Å, against 3.10 in the perfect film"}}, "search": "13 relaxations at neighbouring places, 15 NEBs and 15 saddles", "ionising": "It can give electrons to the conduction band. In r²SCAN the lowest such way found has its top 1.02 eV over the start. That is only an upper bound, and has no rate, since the band lies well over its true edge at this k-point.", "hops": [{"hop": "the vacancy moves", "saddles_on_the_way": 1, "at_the_highest": "a rearrangement on the way", "film's_change": {"furthest_move": "O by 3.02 Å", "move_over_0.5_Å": "1 O and 2 Zn", "bonds_broken": "1 Sn–O and 3 Zn–O", "bonds_made": "1 Sn–O and 2 Zn–O"}, "saddle": {"its_unstable_mode_moves_most": "O", "moving_O's_metals": "Zn at 1.94 Å (3 O), Zn at 1.97 Å (4 O), Sn at 2.14 Å (6 O), Sn at 2.55 Å (6 O)", "atoms_within_3.5_Å_of_the_moving_O_xyz": "O 0.00 0.00 0.00; Zn -1.30 -0.08 -1.43; Zn -0.25 1.58 1.15; Sn 0.72 -1.19 1.62; Sn 2.14 0.08 -1.39; O 2.32 -1.16 0.22; O 1.17 0.69 2.24; O -2.22 -1.69 -0.82; O 2.46 1.67 -0.17; O -0.70 -2.57 1.41; O -0.06 3.12 0.03; O -2.63 1.45 -1.31; Zn -2.55 -1.86 1.10; O -2.02 1.90 2.02; Zn -1.15 2.80 -1.68", "imaginary_wavenumber_cm⁻¹": 83}, "end": {"trapped_electrons": {"of_the_highest_filled_level": "Zn with 3 O has 15% (and gains 0.40 e), Zn with 3 O has 12% (and gains 0.34 e), Sn with 5 O has 10% (and gains 0.43 e)", "closest_of_those_metals": "Zn–Zn at 2.51 Å, against 3.09 in the perfect film"}, "metals_about_the_emptied_site": "SnZn3"}, "end_over_the_start_eV": {"r²SCAN": -0.37, "HSE06": -0.39, "DD-PBE0": -0.39, "HISS": -0.39, "HSE06, relaxed": -0.4}, "barrier_eV": {"r²SCAN": 0.7, "HSE06": 0.81, "DD-PBE0": 0.84, "HISS": 0.94, "HSE06, relaxed": 0.8}, "barrier's_range_across_methods": {"eV": 0.25, "percent_of_their_mean": 30}, "zero-point_change_eV": -0.01, "rates": {"100 °C": {"prefactor_THz": 13.0, "log10_of_the_rate_per_second": {"HSE06": 2.2, "DD-PBE0": 1.8, "HISS": 0.4, "HSE06, relaxed": 2.4}, "range_in_decades": 2.0}, "250 °C": {"prefactor_THz": 13.0, "log10_of_the_rate_per_second": {"HSE06": 5.3, "DD-PBE0": 5.0, "HISS": 4.0, "HSE06, relaxed": 5.4}, "range_in_decades": 1.4}, "400 °C": {"prefactor_THz": 13.0, "log10_of_the_rate_per_second": {"HSE06": 7.1, "DD-PBE0": 6.8, "HISS": 6.0, "HSE06, relaxed": 7.1}, "range_in_decades": 1.1}}, "notes": ["At the saddle, in r²SCAN, the highest filled level lies over the conduction edge or within 0.3 eV of it, so in a larger cell the band may take its electrons."]}], "notes": ["The search went on past any minimum in which its electrons stayed on the same two metals, or in the same lone pair of a Sn, Sb or Ge, and counted that as its own site."]}], "note_on_the_runs": "A run of rough relaxations has up to four, with the time of all and the steps of the longest.", "run_times": ["rough r²SCAN relaxations of a search, in our DFT code, 10 runs (153 atoms): 133 to 1,177 s each on 4 vCPUs (AMD EPYC, Intel Xeon).", "rough r²SCAN bands, with their saddles and descents, in our DFT code, 55 runs (153 atoms): 264 to 2,934 s each on 4 vCPUs (AMD EPYC, Intel Xeon).", "r²SCAN saddle search and single point, in our DFT code, 5 runs (153 atoms): 237 to 610 s each on 8 vCPUs (AMD EPYC, Intel Xeon).", "single points in HSE06, DD-PBE0, HISS, with the search for lower states, in our DFT code, 8 runs (153 atoms): 36 to 89 s each on one H100.", "HSE06 saddle search and single point, in our DFT code, 4 runs (153 atoms): 25 to 39 s each on one H100.", "r²SCAN relaxation and single point, in our DFT code, 4 runs (153 atoms): 204 to 429 s each on 8 vCPUs (AMD EPYC, Intel Xeon).", "HSE06 relaxation and single point, in our DFT code, 4 runs (153 atoms): 20 s each on one H100.", "the whole cell's rough r²SCAN force constants, by finite differences, in our DFT code, 7 runs (153 atoms): 130 to 164 s each on one H100.", "single points in r²SCAN, HSE06, DD-PBE0, HISS, with the search for lower states, in our DFT code, 2 runs (153 atoms): 45 to 62 s each on one H100."]}